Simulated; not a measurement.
{"formula": "Rb3Mg2PaO6", "space_group": "C2/m", "property": "effective masses", "method": {"name": "r²SCAN without spin–orbit coupling or phonons, as the bare bands' conductivity masses, averaged over each edge's carriers at 300 K", "program": "The DFT code and BoltzTraP2 26.3.1"}, "notes": ["A carrier's mass is the harmonic mean over directions.", "The distance to the next band is the least at one k-point, among the states within 0.1 eV of the edge.", "Values are capped at 50 mₑ. A heavier mass is only rough, and the interpolation's noise can make it far too light.", "In reality an actinide's 5f bands are much changed by spin–orbit coupling and by correlation, which are left out, so the figures for any edge that is made of them are only a rough guide.", "Coordinates of k are in the reciprocal axes of the conventional cell.", "The remaining notes are on the crystal's structure and ground state.", "Few compounds of Pa have been made, so a missing competing phase is likelier than usual.", "Where empty 5f levels set the gap, that in r²SCAN can be far narrower than a hybrid functional's, and we haven't tested it against measurement.", "With spin–orbit coupling a gap in r²SCAN is usually too narrow, so it needn't be nearer the real one than the gap without."], "caution": "Some of these results are doubtful; see the notes after them.", "structure": {"cell": {"a": 5.726, "b": 9.944, "c": 6.719, "beta": 106.35}, "sites": [["Rb", "2a", 0, 0, 0], ["Rb", "4g", 0, 0.3271, 0], ["Mg", "4h", 0, 0.1667, 0.5], ["Pa", "2d", 0, 0.5, 0.5], ["O", "4i", 0.226, 0, 0.673], ["O", "8j", 0.2234, 0.3342, 0.6708]], "relaxed_in": "r²SCAN", "starting_structure": "a guess, made by putting other elements into a structure that a learned potential had relaxed, and scaling its cell"}, "values": {"electron_mass_mₑ": 12, "electron_masses_by_direction_mₑ": {"along [101]": 5.1, "along b": 34, "at 11° from [10−1]": "over 50"}, "electron_density_of_states_mass_mₑ": 14, "effective_density_of_conduction_states_at_300_K_per_cm3": 1.3e+21, "conduction_bottom_at": "zone-boundary point k = (0, 1, 0.5)", "distance_to_the_next_conduction_band_eV": 0.52, "hole_mass_mₑ": 2.1, "hole_masses_by_direction_mₑ": {"along b": 1.4, "at 5° from the normal to the bc plane": 1.9, "at 5° from c": 5.1}, "hole_density_of_states_mass_mₑ": 2.6, "effective_density_of_valence_states_at_300_K_per_cm3": 1e+20, "valence_top_at": "zone-boundary point k = (0, 1, 0)", "distance_to_the_next_valence_band_eV": 0.2}, "ground_state": {"method": "r²SCAN", "program": "dft", "energy_above_hull_meV_per_atom": 126, "magnetic_order": "none"}, "notes_on_the_results": {"notes": ["Electrons, whose edge lies at the zone-boundary point k = (0, 1, 0.5): 5.06 mₑ along [101], 33.7 along b and 63 at 11° from [10−1], with a harmonic mean of 12.3. Their density-of-states mass, with all bands and valleys, is 14.2 mₑ. At the edge's own wavevector, the next band lies 0.63 eV higher. Among the states within 0.1 eV of the edge, that vertical distance falls to about 0.52 eV."], "on_the_method": {"known_error": "We have no test on bands as narrow as its electrons', whose masses depend strongly on the functional, and whose real carriers often hop as small polarons."}}, "run_times": {"this_property": ["r²SCAN single point with band energies, 2 runs (12 atoms, 48 k-points): 19 s (bands at 91 k-points) and 21 s (bands at 88 k-points) on 4 vCPUs (Intel Xeon).", "r²SCAN single point with band energies, 3 runs (12 atoms, 48 k-points): from 9 s (bands at 293 k-points) to 21 s (bands at 320 k-points) on 16 vCPUs (Intel Xeon), summing to 45 s.", "BoltzTraP2, band interpolation and Boltzmann transport (12 atoms, 4 bands, 432 irreducible k-points): 9 s on 4 vCPUs (Intel Xeon).", "Together these used 15 vCPU-minutes."]}}